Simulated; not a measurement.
{"film": "amorphous In–Ga–Zn oxide (In:Ga:Zn = 2:1:1)", "defect": "one F in place of an O", "series": "F atoms in place of O in amorphous In–Ga–Zn oxide (In:Ga:Zn = 2:1:1), from site to site", "method": "Plane-wave PAW DFT in our DFT code, at the one k-point (¼, ¼, ¼) and at the film's own fixed lattice. r²SCAN found the structures, with the middle of a smooth cutoff at 330 eV in the searches and then at 540 eV. HSE06, DD-PBE0 and HISS are single points at those structures, at 510 eV. DD-PBE0 has 1/ε∞ = 0.267 of exact exchange, by the film's calculated ε∞, and HISS is a double range-separated hybrid. An even number of electrons was relaxed without spin, and then tested for a lower magnetic state in r²SCAN, but not in the hybrids. \"HSE06, relaxed\" is no single point, but has each structure converged again in HSE06. At each charge DFT relaxed starting structures about the site. Where a first round of those gave a form of the wanted sort, with an even number of electrons, a learned potential proposed more. The lowest form of that sort was taken, which needn't be the lowest in the cell. Where hops were searched, it then settled, step by step, into any lower minimum that it reaches with its charge kept, either over less than 0.2 eV or, if that minimum is no hop away, by a way no higher than its lowest hop. The film wasn't annealed about it. At +1 it's the ion F⁻ at the chosen O's site, or within 2.5 Å of it. At −1, r²SCAN searched for a form that traps two further electrons on metals, of which one lies within 4.2 Å of that site or of the ion. Where there is none, or the level (+1/−1) lies over the conduction edge, it's a shallow donor as far as this search shows, and any such trap is at most metastable. Its starts had the ion at or beside its site, so that form and level are for an ion that has had no time to diffuse away. Parting into a neutral vacancy and a distant ion is often lower, and is estimated apart, where both were calculated. That adds the vacancy's formation energy to that of the added ion that is its cell's lowest in r²SCAN, with no interaction or barrier. Charge 0 wasn't searched, since all three traps of one electron that we tested gave it to the band in a larger cell. A hop moves the defect by over 1.5 Å, or changes which anions are bonded to each other. It keeps its charge all the way, and in r²SCAN has a barrier back of at least 0.15 eV. Ways on which the charge leaves for a band weren't aimed at, and don't count. A move of under 2.5 Å counts only if the ion both loses a metal and gains one. Changing places with an O was hardly searched. A hop may only cross the void that it's in, and leaving that can take several times as much, so the lowest doesn't show how mobile it is. Its hops were aimed at places between the film's atoms. Most leave its own site vacant, though an O may move in. Those by way of a second vacancy, which may be far lower, weren't searched. A hop's barrier is r²SCAN's highest saddle over the start, with no zero-point energy or correction for images. Where it has several, those within 0.1 eV of that one were tested too, and some lower ones, as where its prefactor is large. Its rate adds the waiting time over any of them that lengthens the wait by a quarter or more in some method. An untested one may still be the slowest. A rate is along that one way, and counts no time in any minimum but the start. A hop's end may fall further. A single hop may be undone, so these aren't the activation energies of diffusion. Climbing-image nudged elastic bands (NEBs) ran towards the likeliest neighbouring minima. A saddle was sought at each hump, and any that converged was relaxed down both sides, until saddles, or NEBs with no hump, joined the two ends, or a few rounds had run. The lowest hops found are given, with each sort of end in turn. Rates are from harmonic transition-state theory with quantum modes and no thermal expansion, times Skodje and Truhlar's tunnelling factor for a parabolic barrier. A prefactor is one saddle's rate divided by exp(−barrier/kT), so it includes the zero-point energy, which the barrier leaves out. Every method's rate has r²SCAN's prefactor, in which any other mode within 15 cm⁻¹ of zero counts as 15. The modes are the whole cell's, at the lower cutoff. Structures and charges are r²SCAN's. A way that was still unjoined after a few rounds of NEBs was dropped, unless those put it under every joined hop, in which case more were run. In, Ga and Zn count as bonded to O, F or N within 2.65, 2.35 and 2.5 Å, and to Cl within 0.35 more. Two anions are bonded within 2.1 Å, or 2.3 with Cl. A metal's count of O leaves out an added O₂. Its bond to O is broken or made if it passes that length by 0.15 Å on both sides.", "film's_making": "The film is modelled by 8 cubic, periodic and stoichiometric cells of 171 atoms, with no surface and no hydrogen of their own. A learned potential cooled each from a melt, at 10 K/ps from 1,900 to 700 K, at no pressure. r²SCAN relaxed the cells to zero pressure, though a cube keeps a shear stress of about 1 GPa, and aged them: it put a vacancy (neutral, and +2) or a proton at each O, or a hydride beside each metal atom, relaxed, undid that and relaxed again, and kept any form that was over 0.04 eV lower with no O–O or metal–metal bond. A wider search can still find lower ones. A sputtered or ALD film isn't made so, and its structure may differ.", "known_errors": "At 14 sites of seven such defects in two compositions, r²SCAN's search was repeated with about twice the starts and paths. Two, of F and Cl in an O's place, found lower starts and hadn't ended. Of the others' 14 lowest barriers, eight stayed within 0.05 eV, and six fell, by 3 to 23%, so a lower hop is often missed. Converged again in cells four times as large, in r²SCAN at the lower cutoff, 13 barriers moved by 0.06 eV (root mean square; 4% of their mean), and one of them by about 20%. Another, which moves 26 atoms, didn't converge there. At the same structures, 94 r²SCAN barriers, none of them O₂'s, differed in VASP by 0.05 eV (root mean square; 4% of their mean), and the oxide ion's by 9%. Against the RPA at the same structures, 131 barriers of F, Cl, N₂ and the oxide ion differed by 8% in r²SCAN, 4% in HSE06, 5% in DD-PBE0 and 14% in HISS (root mean squares, over their mean of 1.3 eV). These defects' prefactors weren't tested, and nor was the harmonic approximation.", "lab_check": "We know of no measured barrier or rate that is surely this defect's, so these values are unchecked.", "cell": {"atoms": "In36 Ga18 Zn18 O99", "side_Å": 13.11, "film's_density_g/cm³": 6.1}, "site": "cell 7, site 90 (InGa2), an O that was chosen at random, apart from its cell's others", "charges": [{"charge": "+1", "start": {"it_is": "a fluoride ion", "its_anions": [{"atom": "F", "its_metals_(and_how_many_O_each_has)": "Ga at 2.05 Å (4 O), In at 2.07 Å (5 O)", "Bader_charge_e": -0.77}]}, "search": "36 relaxations at neighbouring places, 12 NEBs and 13 saddles, some of which may be the same", "hops": [{"hop": "F moves to another place", "its_move_Å": 3.93, "its_metals": {"kept": "none", "lost": "InGa", "gained": "In3"}, "from_its_site_at_the_start_and_the_end_Å": [0.3, 4.1], "an_O_ends_within_1_Å_of_where_it_was": false, "saddles_on_the_way": 1, "film's_change": {"furthest_move": "F by 3.93 Å", "move_over_0.5_Å": "1 F and 1 O", "bonds_made": "1 In–O"}, "saddle": {"its_unstable_mode_moves_most": "F", "its_anions": [{"atom": "F", "its_metals_(and_how_many_O_each_has)": "In at 2.18 Å (4 O), In at 2.58 Å (5 O)", "Bader_charge_e": -0.8}], "atoms_within_3.5_Å_of_the_moving_F_xyz": "F 0.00 0.00 0.00; In 1.15 1.07 1.51; O 1.12 2.20 -0.26; In -0.57 1.93 -1.62; O -0.66 -2.44 -0.70; In 1.35 -2.34 -0.44; O -2.51 -0.67 1.50; O 0.27 0.01 3.09; O 2.92 -1.14 0.03; Zn -1.79 -2.44 1.08; Ga -1.06 -1.91 -2.42; O 2.07 -1.24 -2.51", "imaginary_wavenumber_cm⁻¹": 156}, "end": {"it_is": "a fluoride ion", "its_anions": [{"atom": "F", "its_metals_(and_how_many_O_each_has)": "In at 2.11 Å (4 O), In at 2.22 Å (5 O), In at 2.24 Å (5 O)", "Bader_charge_e": -0.79}]}, "end_over_the_start_eV": {"r²SCAN": 0.15, "HSE06": 0.24, "DD-PBE0": 0.23, "HISS": 0.22, "HSE06, relaxed": 0.22}, "barrier_eV": {"r²SCAN": 1.15, "HSE06": 1.29, "DD-PBE0": 1.32, "HISS": 1.5, "HSE06, relaxed": 1.28}, "barrier's_range_across_methods": {"eV": 0.35, "percent_of_their_mean": 27}, "zero-point_change_eV": -0.05, "rates": {"100 °C": {"prefactor_THz": 28.0, "log10_of_the_rate_per_second": {"r²SCAN": -2.0, "HSE06": -4.0, "DD-PBE0": -4.3, "HISS": -6.8, "HSE06, relaxed": -3.8}, "range_in_decades": 4.7}, "250 °C": {"prefactor_THz": 24.0, "log10_of_the_rate_per_second": {"r²SCAN": 2.3, "HSE06": 0.9, "DD-PBE0": 0.7, "HISS": -1.0, "HSE06, relaxed": 1.1}, "range_in_decades": 3.4}, "400 °C": {"prefactor_THz": 22.0, "log10_of_the_rate_per_second": {"r²SCAN": 4.8, "HSE06": 3.7, "DD-PBE0": 3.5, "HISS": 2.1, "HSE06, relaxed": 3.8}, "range_in_decades": 2.6}}}], "barriers_of_the_other_hops_that_were_found,_in_r²SCAN_at_the_lower_cutoff_eV": [1.36], "notes": ["While its hops were searched, it settled 0.07 eV under the first search's lowest form, in r²SCAN, and they start from there."]}], "note_on_the_runs": "A run of rough relaxations has up to four, with the time of all and the steps of the longest.", "run_times": ["rough r²SCAN relaxations of a search, in our DFT code, 10 runs (171 atoms): 255 to 1,386 s each on 4 vCPUs (AMD EPYC, Intel Xeon).", "rough r²SCAN bands, with their saddles and descents, in our DFT code, 12 runs (171 atoms): 442 to 5,400 s each on 4 vCPUs (AMD EPYC, Intel Xeon).", "r²SCAN saddle search and single point, in our DFT code (171 atoms): 284 s on 8 vCPUs (AMD EPYC).", "single points in HSE06, DD-PBE0, HISS, with the search for lower states, in our DFT code, 2 runs (171 atoms): 998 to 1,086 s each on 16 vCPUs (AMD EPYC).", "HSE06 saddle search and single point, in our DFT code (171 atoms): 1,074 s on 16 vCPUs (Intel Xeon).", "r²SCAN relaxation and single point, in our DFT code (171 atoms): 287 s on 8 vCPUs (Intel Xeon).", "HSE06 relaxation and single point, in our DFT code (171 atoms): 666 s on 16 vCPUs (Intel Xeon).", "the whole cell's rough r²SCAN force constants, by finite differences, in our DFT code, 2 runs (171 atoms): 21,958 to 34,138 s each on 4 vCPUs (Intel Xeon)."]}